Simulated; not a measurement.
{"subject": "Diffusion of Cu along the Σ5 (001) twist boundary of Al (fcc)", "series": ["Solutes and the host's own atoms diffusing along the Σ5 (001) twist boundary of Al (fcc), in which the moving element changes", "Diffusion of Cu along grain boundaries of Al (fcc), in which the boundary changes", "Diffusion of Cu along the Σ5 (001) twist boundary of metals, in which the host changes"], "method": "Plane-wave PAW r²SCAN, at a cutoff of 450 eV, with no spin–orbit coupling, zero-point energy, tunnelling or entropy. The periodic cell has 150 sites and one defect, 8.9 Å from its images. Its size is fixed, as are the atoms at its second boundary, 16.3 Å away on one side and 14.2 Å on the other side. The perfect crystal's cell has 108 sites, and meshes that are about as dense. A learned potential proposed the defect's forms and the hops between them, some of several atoms at once, within about 4.5 Å of the boundary. An optimiser of ours then relaxed on r²SCAN's forces the forms that might be lowest, and the forms and saddles of the lowest routes, aiming at 0.03 eV/Å, on 5 k-points and with a Gaussian smearing of 0.25 eV. Those runs had no spin. It passed by those of the host's hops that the potential, corrected by the case's DFT results, put about 0.3 eV or more under their route's top. For some lesser hop it found only a path that stays under the route's top, and no saddle. Hops in which atoms pass from site to site in a ring round the cell were left out. Each relaxed hop was traced from end to end, in steps that move no atom by more than about 1 Å, so a short one may have no points but its ends and its top. No frequencies were calculated. Each energy is a single point on 24 k-points, with a search for lower electronic states, extrapolated from a smearing of 0.15 eV. There the program solves a few k-points and interpolates to the rest, and the search's trials take a coarser mesh. The other methods are such single points on r²SCAN's deciding structures, on 24 k-points, scaled to their own volume of Al: PBEsol (360 eV, lengths × 1.0048) and RPBE (360 eV, lengths × 1.0177). Lengths, charges and moments are r²SCAN's. A route is a chain of hops that carries Cu on without end, at least partly along the named direction, and its migration barrier is its highest point over that defect's lowest form. A guest and its vacancy or extra atom travel together, within about half the cell's width, so routes on which they part are left out. Each activation energy counts from the lowest state in its own cell, so where the boundary binds the mover it can have a higher one than the crystal and still carry more. An activation energy adds the cost of forming that defect from the lowest state of Cu in the same cell, with the host's atoms taken from or given to the perfect crystal.", "known_errors": "In random cases without a gap, a second search, twice as hard and on another potential, changed the easiest direction's value by 0.03 eV on average (2% of the mean value), and by over 0.1 eV in 4 of 32, and the other direction's by 0.02 eV on average (1% of the mean value), and by over 0.1 eV in 3 of 32. In tests, mostly of metals' grain boundaries, a new search in a cell of about twice the area changed the easiest direction's value by 0.15 eV on average (8% of the mean value), and by over 0.1 eV in 7 of 12, and the other direction's by 0.13 eV on average (6% of the mean value), and by over 0.1 eV in 3 of 11. One ordered boundary or interface at 0 K isn't a real one, which is more disordered and has many routes.", "lab_check": "This sort missed its lab check, of activation energies in metals. Differences between guests in one metal were off by 0.41 eV, or 148% of their measured size. Differences between metals' self-diffusion were off by 0.50 eV, or 54% of their measured size. Most guests' measurements are of the triple product, which includes segregation, and were compared with the route's top over the guest in the perfect crystal. The median of three of our higher-energy boundaries stood for a polycrystal. Each was taken in its easiest direction, though a real polycrystal needs the harder ones too.", "clean_boundary": {"method": "r²SCAN", "crystal": "fcc", "sigma": 5, "disorientation_deg": 36.87, "energy_J_m2": 0.483, "excess_volume_A": 0.28, "work_of_separation_J_m2": 1.65, "roomiest_hole_radius_A": 2.11, "roomiest_hole_radius_in_the_bulk_A": 2.0, "repeat_in_coincidence_cells": 1, "found_by": "A search of 1,815 trials on interatomic potentials, ranked by the learned PET-MAD, varied the grains' slide, the boundary's number of atoms and its repeat, at the crystal's composition. r²SCAN relaxed the lowest candidates, and this is the lowest of those that ended soundly, or the simplest that ties with it."}, "doubts": ["Some of these results are doubtful; see the notes after them."], "in_the_perfect_crystal": [{"defect": "Cu on a site", "searched": {"PET-MAD": {"starts": 5, "forms": 1}, "r²SCAN": {"forms": 1}}, "forms": [{"form": "A", "Cu": {"neighbours_A": {"Al": [2.77, 2.77, 2.78, 2.78, 2.78, 2.78, 2.79, 2.79, 2.79, 2.79, 2.79, 2.79]}, "next_atom_beyond_those_A": 3.99, "Voronoi_volume_A3": 15.3, "from_the_nearest_Al_site_A": 0.01}, "over_the_lowest_form_eV": {"r²SCAN": 0.0}}], "lowest_form_over_the_lowest_state_of_Cu_here_eV": {"r²SCAN": 0.0, "PBEsol": 0.0, "RPBE": 0.0}}, {"defect": "Cu in place of Al, with one Al vacancy", "searched": {"PET-MAD": {"starts": 20, "forms": 4, "paths": 6}, "r²SCAN": {"forms": 4, "paths": 2}}, "forms": [{"form": "A", "Cu": {"neighbours_A": {"Al": [2.73, 2.75, 2.75, 2.75, 2.75, 2.75, 2.75, 2.76, 2.76, 2.78, 2.79]}, "next_atom_beyond_those_A": 3.96, "Voronoi_volume_A3": 15.8, "from_the_nearest_Al_site_A": 0.06}, "emptiest_Al_site_before_it_was_emptied": {"neighbours_A": {"Al": [2.82, 2.82, 2.82, 2.82, 2.82, 2.82, 2.82, 2.82, 2.82, 2.82, 2.82, 2.82]}, "next_atom_beyond_those_A": 3.99, "Voronoi_volume_A3": 15.9}, "nearest_atom_to_that_site_now_A": 2.71, "Cu_to_that_A": 2.89, "over_the_lowest_form_eV": {"r²SCAN": 0.0}}, {"form": "B", "Cu": {"neighbours_A": {"Al": [2.76, 2.77, 2.77, 2.77, 2.78, 2.78, 2.79, 2.79, 2.8, 2.8, 2.8, 2.82]}, "next_atom_beyond_those_A": 3.98, "Voronoi_volume_A3": 15.3, "from_the_nearest_Al_site_A": 0.04}, "emptiest_Al_site_before_it_was_emptied": {"neighbours_A": {"Al": [2.82, 2.82, 2.82, 2.82, 2.82, 2.82, 2.82, 2.82, 2.82, 2.82, 2.82, 2.82]}, "next_atom_beyond_those_A": 3.99, "Voronoi_volume_A3": 15.9}, "nearest_atom_to_that_site_now_A": 2.78, "Cu_to_that_A": 5.61, "over_the_lowest_form_eV": {"r²SCAN": 0.02}}], "lowest_form_over_the_lowest_state_of_Cu_here_eV": {"r²SCAN": 0.73, "PBEsol": 0.75, "RPBE": 0.64}, "main_hops": [{"hop": 1, "between_forms": ["A", "A"], "atoms_that_move_A": [["Cu", 2.95]], "Cu_at_the_top": {"neighbours_A": {"Al": [2.47, 2.47, 2.47, 2.47, 3.02, 3.02, 3.04, 3.04]}, "next_atom_beyond_those_A": 3.71, "Voronoi_volume_A3": 18.8}, "top_over_its_two_ends_eV": {"r²SCAN": [0.65, 0.65]}, "top_over_the_lowest_form_eV": {"r²SCAN": 0.65}}], "lowest_route_in_any_direction": {"hops_in_a_repeat": 4, "repeat_A": 2.83, "highest_hop": 1, "migration_barrier_eV": {"r²SCAN": 0.65, "PBEsol": 0.59, "RPBE": 0.51}}}, {"defect": "Cu as an interstitial, or on a site beside an interstitial Al atom", "not_calculated": "The learned potential put this defect's forms, and any routes that it found, over 1 eV above another's."}], "at_the_boundary": [{"defect": "Cu on a site", "searched": {"PET-MAD": {"starts": 36, "forms": 20}, "r²SCAN": {"forms": 8}}, "forms": [{"form": "A", "Cu": {"height_A": 1.48, "neighbours_A": {"Al": [2.53, 2.58, 2.59, 2.59, 2.61, 2.62, 2.66, 2.68, 2.71]}, "next_atom_beyond_those_A": 3.35, "Voronoi_volume_A3": 14.5, "from_the_nearest_Al_site_A": 0.32}, "over_the_lowest_form_eV": {"r²SCAN": 0.0}}, {"form": "B", "Cu": {"height_A": 1.51, "neighbours_A": {"Al": [2.54, 2.57, 2.59, 2.59, 2.61, 2.62, 2.66, 2.68, 2.71]}, "next_atom_beyond_those_A": 3.38, "Voronoi_volume_A3": 14.5, "from_the_nearest_Al_site_A": 0.33}, "over_the_lowest_form_eV": {"r²SCAN": 0.01}}, {"form": "C", "Cu": {"height_A": 1.45, "neighbours_A": {"Al": [2.54, 2.59, 2.6, 2.61, 2.62, 2.63, 2.68, 2.69, 2.74]}, "next_atom_beyond_those_A": 3.23, "Voronoi_volume_A3": 14.8, "from_the_nearest_Al_site_A": 0.28}, "over_the_lowest_form_eV": {"r²SCAN": 0.03}}], "lowest_form_over_the_lowest_state_of_Cu_here_eV": {"r²SCAN": 0.0, "PBEsol": 0.0, "RPBE": 0.0}}, {"defect": "Cu in place of Al, with one Al vacancy", "searched": {"PET-MAD": {"starts": 292, "forms": 360, "paths": 1205}, "r²SCAN": {"forms": 64, "paths": 51, "further_tops_looked_at": 33}}, "forms": [{"form": "A", "Cu": {"height_A": 1.51, "neighbours_A": {"Al": [2.51, 2.55, 2.57, 2.57, 2.59, 2.6, 2.65, 2.65, 2.66]}, "next_atom_beyond_those_A": 3.61, "Voronoi_volume_A3": 14.0, "from_the_nearest_Al_site_A": 0.43}, "emptiest_Al_site_before_it_was_emptied": {"height_A": 1.22, "neighbours_A": {"Al": [2.61, 2.76, 2.78, 2.78, 2.79, 2.79, 2.79, 2.82, 2.88, 2.92]}, "next_atom_beyond_those_A": 3.58, "Voronoi_volume_A3": 16.9}, "nearest_atom_to_that_site_now_A": 2.12, "Cu_to_that_A": 6.48, "over_the_lowest_form_eV": {"r²SCAN": 0.0}}, {"form": "B", "Cu": {"height_A": 1.52, "neighbours_A": {"Al": [2.51, 2.54, 2.55, 2.58, 2.6, 2.6, 2.63, 2.65, 2.69]}, "next_atom_beyond_those_A": 3.55, "Voronoi_volume_A3": 14.1, "from_the_nearest_Al_site_A": 0.43}, "emptiest_Al_site_before_it_was_emptied": {"height_A": 1.22, "neighbours_A": {"Al": [2.61, 2.76, 2.78, 2.78, 2.78, 2.79, 2.79, 2.83, 2.88, 2.92]}, "next_atom_beyond_those_A": 3.61, "Voronoi_volume_A3": 16.9}, "nearest_atom_to_that_site_now_A": 1.97, "Cu_to_that_A": 6.09, "host_atoms_well_off_their_sites": 1, "over_the_lowest_form_eV": {"r²SCAN": 0.0}}, {"form": "C", "Cu": {"height_A": 1.5, "neighbours_A": {"Al": [2.5, 2.54, 2.57, 2.58, 2.6, 2.62, 2.66, 2.66, 2.66]}, "next_atom_beyond_those_A": 3.62, "Voronoi_volume_A3": 14.1, "from_the_nearest_Al_site_A": 0.45}, "emptiest_Al_site_before_it_was_emptied": {"height_A": 1.22, "neighbours_A": {"Al": [2.62, 2.76, 2.78, 2.78, 2.78, 2.79, 2.79, 2.83, 2.88, 2.9]}, "next_atom_beyond_those_A": 3.64, "Voronoi_volume_A3": 16.9}, "nearest_atom_to_that_site_now_A": 2.01, "Cu_to_that_A": 6.43, "host_atoms_well_off_their_sites": 1, "over_the_lowest_form_eV": {"r²SCAN": 0.03}}, {"form": "D", "Cu": {"height_A": 0.47, "neighbours_A": {"Al": [2.51, 2.54, 2.56, 2.59, 2.59, 2.61, 2.64, 2.67, 2.69]}, "next_atom_beyond_those_A": 3.54, "Voronoi_volume_A3": 14.1, "from_the_nearest_Al_site_A": 1.6}, "emptiest_Al_site_before_it_was_emptied": {"height_A": 1.22, "neighbours_A": {"Al": [2.62, 2.76, 2.78, 2.78, 2.78, 2.79, 2.8, 2.83, 2.88, 2.89]}, "next_atom_beyond_those_A": 3.64, "Voronoi_volume_A3": 16.9}, "nearest_atom_to_that_site_now_A": 1.51, "Cu_to_that_A": 3.88, "host_atoms_well_off_their_sites": 4, "over_the_lowest_form_eV": {"r²SCAN": 0.07}}, {"form": "E", "Cu": {"height_A": 0.47, "neighbours_A": {"Al": [2.51, 2.53, 2.56, 2.58, 2.61, 2.64, 2.64, 2.66, 2.69]}, "next_atom_beyond_those_A": 3.6, "Voronoi_volume_A3": 14.2, "from_the_nearest_Al_site_A": 1.58}, "emptiest_Al_site_before_it_was_emptied": {"height_A": 1.22, "neighbours_A": {"Al": [2.62, 2.76, 2.78, 2.78, 2.78, 2.79, 2.8, 2.83, 2.88, 2.89]}, "next_atom_beyond_those_A": 3.64, "Voronoi_volume_A3": 16.9}, "nearest_atom_to_that_site_now_A": 1.9, "Cu_to_that_A": 4.49, "host_atoms_well_off_their_sites": 3, "over_the_lowest_form_eV": {"r²SCAN": 0.08}}], "lowest_form_over_the_lowest_state_of_Cu_here_eV": {"r²SCAN": 0.4, "PBEsol": 0.39, "RPBE": 0.36}, "main_hops": [{"hop": 1, "between_forms": ["one that isn't listed", "one that isn't listed"], "atoms_that_move_A": [["Al", 2.13], ["Al", 1.24]], "Al_at_the_top": {"height_A": 0.01, "neighbours_A": {"Al": [2.72, 2.75, 2.8, 2.92, 3.03, 3.19, 3.28, 3.36]}, "next_atom_beyond_those_A": 3.48, "Voronoi_volume_A3": 21.8}, "top_over_the_lowest_form_eV": {"r²SCAN": 0.56}}, {"hop": 2, "between_forms": ["one that isn't listed", "one that isn't listed"], "atoms_that_move_A": [["Cu", 1.83], ["Al", 1.56]], "Cu_at_the_top": {"height_A": 0.95, "neighbours_A": {"Al": [2.54, 2.55, 2.56, 2.61, 2.71, 2.82, 2.86, 3.12]}, "next_atom_beyond_those_A": 3.32, "Voronoi_volume_A3": 17.3}, "top_over_the_lowest_form_eV": {"r²SCAN": 0.57}}, {"hop": 3, "between_forms": ["one that isn't listed", "one that isn't listed"], "atoms_that_move_A": [["Al", 2.38], ["Al", 0.82]], "Al_at_the_top": {"height_A": 1.04, "neighbours_A": {"Al": [2.56, 2.6, 2.62, 2.74, 2.79, 2.91, 2.98]}, "next_atom_beyond_those_A": 3.41, "Voronoi_volume_A3": 19.1}, "top_over_the_lowest_form_eV": {"r²SCAN": 0.57}}, {"hop": 4, "between_forms": ["B", "E"], "atoms_that_move_A": [["Cu", 2.32], ["Al", 1.62], ["Al", 1.48], ["Al", 1.46]], "Cu_at_the_top": {"height_A": 0.98, "neighbours_A": {"Al": [2.41, 2.42, 2.49, 2.51, 2.58, 2.7, 2.7]}, "next_atom_beyond_those_A": 3.22, "Voronoi_volume_A3": 15.1}, "top_over_its_two_ends_eV": {"r²SCAN": [0.57, 0.5]}, "top_over_the_lowest_form_eV": {"r²SCAN": 0.58}}], "lowest_route_along_[310]": {"hops_in_a_repeat": 38, "repeat_A": {"[310]": 6.32, "[-130]": 6.32}, "highest_hop": 4, "migration_barrier_eV": {"r²SCAN": 0.58, "PBEsol": 0.55, "RPBE": 0.46}}, "lowest_route_along_[-130]": {"hops_in_a_repeat": 38, "repeat_A": {"[310]": 6.32, "[-130]": 6.32}, "highest_hop": 4, "migration_barrier_eV": {"r²SCAN": 0.58, "PBEsol": 0.55, "RPBE": 0.46}}}, {"defect": "Cu as an interstitial, or on a site beside an interstitial Al atom", "searched": {"PET-MAD": {"starts": 262, "forms": 120, "paths": 1042}, "r²SCAN": {"forms": 21, "paths": 17, "further_tops_looked_at": 66}}, "forms": [{"form": "A", "Cu": {"height_A": 1.92, "neighbours_A": {"Al": [2.35, 2.36, 2.4, 2.41, 2.48, 2.55, 2.55, 2.6]}, "next_atom_beyond_those_A": 2.98, "Voronoi_volume_A3": 12.2, "from_the_nearest_Al_site_A": 0.84}, "Al_atom_farthest_off_a_site": {"height_A": 0.64, "neighbours_A": {"Cu": [2.35], "Al": [2.63, 2.66, 2.71, 2.71, 2.75, 2.78, 2.81, 3.03, 3.03, 3.18]}, "next_atom_beyond_those_A": 3.75, "Voronoi_volume_A3": 15.7, "from_the_nearest_Al_site_A": 1.54}, "Cu_to_that_A": 2.35, "host_atoms_well_off_their_sites": 8, "over_the_lowest_form_eV": {"r²SCAN": 0.0}}, {"form": "B", "Cu": {"height_A": 2.02, "neighbours_A": {"Al": [2.35, 2.36, 2.41, 2.41, 2.5, 2.52, 2.56, 2.58]}, "next_atom_beyond_those_A": 3.06, "Voronoi_volume_A3": 12.2, "from_the_nearest_Al_site_A": 0.92}, "Al_atom_farthest_off_a_site": {"height_A": 0.63, "neighbours_A": {"Cu": [2.36], "Al": [2.64, 2.68, 2.71, 2.72, 2.76, 2.76, 2.8, 2.97, 3.06, 3.09]}, "next_atom_beyond_those_A": 3.79, "Voronoi_volume_A3": 15.6, "from_the_nearest_Al_site_A": 1.61}, "Cu_to_that_A": 2.36, "host_atoms_well_off_their_sites": 8, "over_the_lowest_form_eV": {"r²SCAN": 0.0}}, {"form": "C", "Cu": {"height_A": 0.07, "neighbours_A": {"Al": [2.34, 2.36, 2.4, 2.41, 2.48, 2.55, 2.55, 2.59]}, "next_atom_beyond_those_A": 3.0, "Voronoi_volume_A3": 12.2, "from_the_nearest_Al_site_A": 1.97}, "over_the_lowest_form_eV": {"r²SCAN": 0.01}}, {"form": "D", "Cu": {"height_A": 0.01, "neighbours_A": {"Al": [2.34, 2.35, 2.4, 2.41, 2.51, 2.52, 2.57, 2.59]}, "next_atom_beyond_those_A": 3.08, "Voronoi_volume_A3": 12.2, "from_the_nearest_Al_site_A": 1.97}, "over_the_lowest_form_eV": {"r²SCAN": 0.04}}, {"form": "E", "Cu": {"height_A": 1.93, "neighbours_A": {"Al": [2.34, 2.35, 2.4, 2.41, 2.49, 2.55, 2.56, 2.6]}, "next_atom_beyond_those_A": 3.01, "Voronoi_volume_A3": 12.2, "from_the_nearest_Al_site_A": 0.87}, "Al_atom_farthest_off_a_site": {"height_A": 0.63, "neighbours_A": {"Cu": [2.34], "Al": [2.61, 2.67, 2.71, 2.71, 2.75, 2.77, 2.82, 3.03, 3.04, 3.17]}, "next_atom_beyond_those_A": 3.75, "Voronoi_volume_A3": 15.6, "from_the_nearest_Al_site_A": 1.61}, "Cu_to_that_A": 2.34, "host_atoms_well_off_their_sites": 8, "over_the_lowest_form_eV": {"r²SCAN": 0.06}}, {"form": "F", "Cu": {"height_A": 1.21, "neighbours_A": {"Al": [2.38, 2.38, 2.42, 2.48, 2.48, 2.52, 2.64, 2.78]}, "next_atom_beyond_those_A": 3.28, "Voronoi_volume_A3": 13.5, "from_the_nearest_Al_site_A": 1.28}, "Al_atom_farthest_off_a_site": {"height_A": 0.69, "neighbours_A": {"Cu": [2.42], "Al": [2.62, 2.69, 2.69, 2.78, 2.79, 2.81, 2.82, 2.86, 2.87, 2.94]}, "next_atom_beyond_those_A": 3.87, "Voronoi_volume_A3": 15.3, "from_the_nearest_Al_site_A": 1.46}, "Cu_to_that_A": 2.42, "host_atoms_well_off_their_sites": 4, "over_the_lowest_form_eV": {"r²SCAN": 0.29}}, {"form": "G", "Cu": {"height_A": 1.27, "neighbours_A": {"Al": [2.37, 2.39, 2.41, 2.48, 2.5, 2.52, 2.67, 2.74]}, "next_atom_beyond_those_A": 3.16, "Voronoi_volume_A3": 13.4, "from_the_nearest_Al_site_A": 1.19}, "Al_atom_farthest_off_a_site": {"height_A": 0.67, "neighbours_A": {"Cu": [2.41], "Al": [2.61, 2.67, 2.69, 2.77, 2.79, 2.8, 2.81, 2.86, 2.89, 2.95]}, "next_atom_beyond_those_A": 3.83, "Voronoi_volume_A3": 15.3, "from_the_nearest_Al_site_A": 1.5}, "Cu_to_that_A": 2.41, "host_atoms_well_off_their_sites": 4, "over_the_lowest_form_eV": {"r²SCAN": 0.29}}, {"form": "H", "Cu": {"height_A": 1.13, "neighbours_A": {"Al": [2.38, 2.4, 2.43, 2.46, 2.47, 2.53, 2.61, 2.88]}, "next_atom_beyond_those_A": 3.26, "Voronoi_volume_A3": 13.5, "from_the_nearest_Al_site_A": 1.36}, "Al_atom_farthest_off_a_site": {"height_A": 0.69, "neighbours_A": {"Cu": [2.43], "Al": [2.63, 2.68, 2.7, 2.76, 2.78, 2.82, 2.82, 2.83, 2.87, 2.95]}, "next_atom_beyond_those_A": 3.87, "Voronoi_volume_A3": 15.3, "from_the_nearest_Al_site_A": 1.45}, "Cu_to_that_A": 2.43, "host_atoms_well_off_their_sites": 4, "over_the_lowest_form_eV": {"r²SCAN": 0.29}}], "lowest_form_over_the_lowest_state_of_Cu_here_eV": {"r²SCAN": 0.4, "PBEsol": 0.26, "RPBE": 0.33}, "main_hops": [{"hop": 1, "between_forms": ["C", "one that isn't listed"], "atoms_that_move_A": [["Cu", 2.6], ["Al", 1.68], ["Al", 1.4], ["Al", 1.25], ["Al", 1.15]], "Cu_at_the_top": {"height_A": 1.22, "neighbours_A": {"Al": [2.37, 2.42, 2.45, 2.45, 2.5, 2.65, 2.82]}, "next_atom_beyond_those_A": 3.19, "Voronoi_volume_A3": 14.5}, "top_over_the_lowest_form_eV": {"r²SCAN": 0.61}}, {"hop": 2, "between_forms": ["H", "D"], "atoms_that_move_A": [["Cu", 2.53], ["Al", 1.64], ["Al", 1.35], ["Al", 1.27], ["Al", 1.19]], "Cu_at_the_top": {"height_A": 1.21, "neighbours_A": {"Al": [2.37, 2.42, 2.44, 2.44, 2.49, 2.66, 2.84]}, "next_atom_beyond_those_A": 3.2, "Voronoi_volume_A3": 14.5}, "top_over_its_two_ends_eV": {"r²SCAN": [0.32, 0.58]}, "top_over_the_lowest_form_eV": {"r²SCAN": 0.62}}, {"hop": 3, "between_forms": ["one that isn't listed", "F"], "atoms_that_move_A": [["Cu", 2.52], ["Al", 1.62], ["Al", 1.38], ["Al", 1.27], ["Al", 1.22]], "Cu_at_the_top": {"height_A": 1.2, "neighbours_A": {"Al": [2.38, 2.42, 2.43, 2.45, 2.48, 2.68, 2.82]}, "next_atom_beyond_those_A": 3.19, "Voronoi_volume_A3": 14.4}, "top_over_the_lowest_form_eV": {"r²SCAN": 0.63}}, {"hop": 4, "between_forms": ["H", "A"], "atoms_that_move_A": [["Cu", 2.63], ["Al", 1.83], ["Al", 1.51], ["Al", 1.13], ["Al", 1.1]], "Cu_at_the_top": {"height_A": 0.75, "neighbours_A": {"Al": [2.36, 2.41, 2.45, 2.46, 2.5, 2.63, 2.8]}, "next_atom_beyond_those_A": 3.2, "Voronoi_volume_A3": 14.4}, "top_over_its_two_ends_eV": {"r²SCAN": [0.35, 0.64]}, "top_over_the_lowest_form_eV": {"r²SCAN": 0.64}}, {"hop": 5, "between_forms": ["A", "G"], "atoms_that_move_A": [["Al", 1.47], ["Al", 1.42], ["Al", 1.38], ["Al", 1.28], ["Cu", 1.0]], "Cu_at_the_top": {"height_A": 1.83, "neighbours_A": {"Al": [2.35, 2.35, 2.37, 2.44, 2.47, 2.56, 2.57, 2.66, 2.86]}, "next_atom_beyond_those_A": 3.3, "Voronoi_volume_A3": 12.3}, "top_over_its_two_ends_eV": {"r²SCAN": [0.64, 0.36]}, "top_over_the_lowest_form_eV": {"r²SCAN": 0.64}}, {"hop": 6, "between_forms": ["C", "F"], "atoms_that_move_A": [["Cu", 1.62], ["Al", 1.4], ["Al", 1.38], ["Al", 1.35], ["Al", 1.2]], "Cu_at_the_top": {"height_A": 0.12, "neighbours_A": {"Al": [2.35, 2.35, 2.38, 2.43, 2.48, 2.55, 2.58, 2.62]}, "next_atom_beyond_those_A": 2.93, "Voronoi_volume_A3": 12.2}, "top_over_its_two_ends_eV": {"r²SCAN": [0.65, 0.37]}, "top_over_the_lowest_form_eV": {"r²SCAN": 0.65}}, {"hop": 7, "between_forms": ["B", "one that isn't listed"], "atoms_that_move_A": [["Cu", 1.66], ["Al", 1.41], ["Al", 1.39], ["Al", 1.32], ["Al", 1.22]], "Cu_at_the_top": {"height_A": 1.83, "neighbours_A": {"Al": [2.35, 2.35, 2.37, 2.45, 2.48, 2.55, 2.56, 2.66, 2.87]}, "next_atom_beyond_those_A": 3.3, "Voronoi_volume_A3": 12.3}, "top_over_the_lowest_form_eV": {"r²SCAN": 0.65}}], "lowest_route_along_[310]": {"hops_in_a_repeat": 9, "repeat_A": {"[310]": 6.32, "[-130]": 0.0}, "highest_hop": 5, "migration_barrier_eV": {"r²SCAN": 0.64, "PBEsol": 0.61, "RPBE": 0.52}}, "lowest_route_along_[-130]": {"hops_in_a_repeat": 6, "repeat_A": {"[310]": 0.0, "[-130]": 6.32}, "highest_hop": 7, "migration_barrier_eV": {"r²SCAN": 0.65, "PBEsol": 0.54, "RPBE": 0.52}}}], "result": {"in the perfect crystal": {"carried_in_r²SCAN_by": "Cu in place of Al, with one Al vacancy", "activation_energy_eV": {"r²SCAN": 1.39, "PBEsol": 1.34, "RPBE": 1.14}}, "along [310]": {"carried_in_r²SCAN_by": "Cu in place of Al, with one Al vacancy", "activation_energy_eV": {"r²SCAN": 0.98, "PBEsol": 0.87, "RPBE": 0.82}}, "along [-130]": {"carried_in_r²SCAN_by": "Cu in place of Al, with one Al vacancy", "activation_energy_eV": {"r²SCAN": 0.98, "PBEsol": 0.8, "RPBE": 0.82}}, "segregation_energy_eV_negative_if_bound": {"r²SCAN": -0.28, "PBEsol": -0.28, "RPBE": -0.22}, "easiest_top_over_the_lowest_state_in_the_perfect_crystal_eV": {"r²SCAN": 0.7, "PBEsol": 0.52, "RPBE": 0.6}, "easiest_direction_less_the_perfect_crystal_eV": {"r²SCAN": -0.4, "PBEsol": -0.54, "RPBE": -0.32}, "agreement": "The methods agree on the sign. In r²SCAN, PBEsol and RPBE the activation energy is lower along the boundary. They span 0.22 eV, or 41% of the largest.", "with_the_segregation_energy_counted": {"about": "That difference plus the segregation energy is the change in the activation energy of the flux of Cu, while it's dilute and in equilibrium with the perfect crystal. A strongly bound one soon fills its sites, and then gains less.", "easiest_direction_less_the_perfect_crystal_eV": {"r²SCAN": -0.68, "PBEsol": -0.82, "RPBE": -0.54}, "agreement": "The methods agree on the sign. In r²SCAN, PBEsol and RPBE that flux has a lower activation energy along the boundary. They span 0.28 eV, or 34% of the largest."}, "log10_rates": {"about": "The common logarithm of (kT/h) exp(−E/kT), per second, with that activation energy as E. The prefactor is assumed, and entropies and correlation are left out, so it may be off by a few powers of ten.", "at_100_C": {"easiest direction": {"r²SCAN": -0.3, "PBEsol": 2.1, "RPBE": 1.8, "spread": 2.4}, "perfect crystal": {"r²SCAN": -5.9, "PBEsol": -5.2, "RPBE": -2.5, "spread": 3.4}}, "at_400_C": {"easiest direction": {"r²SCAN": 5.8, "PBEsol": 7.2, "RPBE": 7.0, "spread": 1.4}, "perfect crystal": {"r²SCAN": 2.7, "PBEsol": 3.1, "RPBE": 4.6, "spread": 1.9}}}}, "structures": {"of": "Cu in place of Al, with one Al vacancy, at the boundary, relaxed in r²SCAN", "cell_A": [[6.3161, 6.3161, 0.0], [-6.3161, 6.3161, 0.0], [0.5753, -1.768, 30.5268]], "boundary_at_z_A": 15.26, "symbols": "Al Al Al Al Al Al Al Al Al Al Al Al Al Al Al Al Al Al Al Al Al Al Al Al Al Al Al Al Al Al Al Al Al Al Al Al Al Al Al Al Al Al Al Al Al Al Al Al Al Al Al Al Al Al Al Al Al Al Al Al Al Al Al Al Al Al Al Al Al Al Al Al Al Al Al Al Al Al Al Al Al Al Al Al Al Al Al Al Al Al Al Al Al Al Al Al Al Al Al Al Al Al Al Al Al Al Al Al Al Al Al Al Al Al Al Al Al Al Al Al Al Al Al Al Al Al Al Al Al Al Al Al Al Al Al Al Al Al Al Al Al Al Al Al Al Al Al Al Cu", "lowest_form_A": [[0.3, 0.97, 0.21], [5.33, 3.44, 0.22], [4.14, 6.01, 0.22], [2.87, 2.16, 0.22], [6.62, 2.32, 28.31], [2.77, 1.04, 28.31], [1.58, -1.52, 28.32], [4.05, 3.51, 28.32], [5.33, -0.23, 28.62], [2.16, 2.95, 30.45], [0.3, 7.29, 0.21], [5.33, 9.76, 0.22], [4.14, 12.32, 0.22], [2.87, 8.47, 0.22], [6.62, 8.64, 28.31], [2.77, 7.36, 28.31], [1.58, 4.8, 28.32], [4.05, 9.82, 28.32], [5.33, 6.08, 28.62], [2.16, 9.26, 30.45], [0.98, 2.83, 2.14], [6.06, 5.32, 2.13], [2.23, 0.25, 2.14], [3.48, 4.07, 2.14], [4.77, 1.54, 2.22], [2.89, 2.13, 4.17], [5.42, 3.41, 4.16], [4.17, 5.92, 4.16], [0.38, 0.88, 4.16], [1.64, 4.67, 4.16], [4.83, 1.48, 6.17], [3.56, 4.0, 6.17], [1.03, 2.74, 6.18], [2.3, 0.22, 6.18], [6.09, 5.28, 6.18], [5.49, 3.35, 8.17], [4.22, -0.44, 8.18], [2.96, 2.08, 8.17], [0.43, 0.82, 8.18], [1.69, 4.61, 8.17], [4.89, 1.42, 10.19], [6.15, 5.22, 10.19], [2.34, 0.15, 10.2], [1.09, 2.68, 10.19], [3.63, 3.96, 10.15], [1.75, 4.56, 12.14], [3.02, 2.03, 12.15], [4.28, -0.48, 12.23], [5.55, 3.28, 12.16], [0.48, 0.79, 12.25], [1.41, 2.75, 14.26], [2.36, 0.05, 14.11], [3.94, 3.7, 16.24], [4.8, 1.59, 14.32], [1.4, 4.97, 16.36], [2.62, 1.22, 16.43], [5.06, -0.24, 16.39], [6.4, 2.34, 16.48], [3.3, -0.78, 18.36], [0.79, 0.49, 18.36], [2.05, 3.06, 18.36], [5.84, 4.29, 18.34], [4.55, 1.77, 18.38], [5.24, -0.14, 20.37], [3.97, 3.66, 20.35], [6.49, 2.38, 20.36], [2.7, 1.11, 20.36], [1.44, 4.9, 20.36], [4.61, 1.73, 22.36], [3.36, -0.8, 22.38], [5.88, 4.25, 22.36], [0.83, 0.46, 22.37], [2.1, 2.99, 22.37], [5.28, -0.19, 24.38], [4.03, 3.59, 24.38], [2.74, 1.06, 24.38], [6.53, 2.34, 24.39], [1.5, 4.87, 24.38], [2.15, 2.94, 26.32], [0.86, 0.41, 26.4], [4.68, 1.65, 26.4], [5.93, 4.23, 26.4], [3.44, -0.85, 26.4], [0.98, 9.14, 2.14], [6.06, 11.64, 2.13], [2.23, 6.56, 2.14], [3.48, 10.38, 2.14], [4.77, 7.85, 2.22], [2.89, 8.45, 4.16], [5.43, 9.73, 4.16], [4.17, 12.24, 4.16], [0.38, 7.2, 4.16], [1.64, 10.98, 4.16], [4.83, 7.8, 6.17], [3.56, 10.32, 6.18], [1.03, 9.06, 6.18], [2.31, 6.53, 6.18], [6.09, 11.59, 6.18], [5.49, 9.67, 8.18], [4.22, 5.89, 8.17], [2.96, 8.41, 8.18], [0.44, 7.14, 8.18], [1.7, 10.93, 8.18], [4.9, 7.76, 10.2], [6.13, 11.54, 10.2], [2.35, 6.49, 10.19], [1.11, 8.99, 10.19], [3.63, 10.28, 10.21], [1.75, 10.86, 12.19], [3.04, 8.35, 12.23], [4.29, 5.84, 12.15], [5.55, 9.62, 12.25], [0.48, 7.09, 12.25], [1.21, 8.97, 14.15], [2.48, 6.26, 14.17], [-0.29, 11.38, 14.2], [6.18, 11.5, 14.15], [4.96, 7.75, 14.24], [1.56, 11.13, 16.27], [2.85, 7.89, 16.25], [5.22, 6.23, 16.47], [3.7, 10.24, 14.44], [6.3, 8.8, 16.45], [3.3, 5.58, 18.31], [0.8, 6.81, 18.34], [2.06, 9.37, 18.39], [5.81, 10.61, 18.39], [4.54, 8.11, 18.42], [5.22, 6.16, 20.36], [3.96, 9.97, 20.39], [6.5, 8.68, 20.38], [2.69, 7.42, 20.37], [1.43, 11.22, 20.38], [4.62, 8.04, 22.37], [3.36, 5.51, 22.37], [5.89, 10.57, 22.37], [0.83, 6.78, 22.38], [2.09, 9.3, 22.38], [5.28, 6.12, 24.38], [4.03, 9.91, 24.38], [2.74, 7.37, 24.38], [6.53, 8.66, 24.39], [1.49, 11.18, 24.38], [2.15, 9.26, 26.32], [0.86, 6.72, 26.4], [4.68, 7.97, 26.4], [5.93, 10.55, 26.4], [3.44, 5.47, 26.4], [3.68, 3.93, 13.76]], "top_of_the_easiest_route_A": [[0.3, 0.97, 0.21], [5.33, 3.44, 0.22], [4.14, 6.01, 0.22], [2.87, 2.16, 0.22], [6.62, 2.32, 28.31], [2.77, 1.04, 28.31], [1.58, -1.52, 28.32], [4.05, 3.51, 28.32], [5.33, -0.23, 28.62], [2.16, 2.95, 30.45], [0.3, 7.29, 0.21], [5.33, 9.76, 0.22], [4.14, 12.32, 0.22], [2.87, 8.47, 0.22], [6.62, 8.64, 28.31], [2.77, 7.36, 28.31], [1.58, 4.8, 28.32], [4.05, 9.82, 28.32], [5.33, 6.08, 28.62], [2.16, 9.26, 30.45], [1.0, 2.86, 2.13], [6.07, 5.35, 2.13], [2.25, 0.28, 2.14], [3.5, 4.1, 2.14], [4.79, 1.57, 2.22], [2.93, 2.2, 4.17], [5.46, 3.48, 4.16], [4.21, 5.99, 4.16], [0.42, 0.95, 4.16], [1.67, 4.73, 4.16], [4.88, 1.58, 6.17], [3.61, 4.1, 6.17], [1.08, 2.84, 6.17], [2.36, 0.31, 6.17], [6.14, 5.37, 6.17], [5.56, 3.48, 8.18], [4.29, -0.31, 8.17], [3.03, 2.22, 8.17], [0.5, 0.95, 8.16], [1.76, 4.74, 8.18], [4.99, 1.59, 10.19], [6.23, 5.38, 10.2], [2.43, 0.34, 10.17], [1.14, 2.86, 10.14], [3.72, 4.11, 10.19], [1.8, 4.72, 12.1], [3.1, 2.25, 12.15], [4.37, -0.26, 12.14], [5.74, 3.45, 12.2], [0.58, 1.05, 12.16], [1.52, 2.91, 14.25], [3.22, -0.95, 14.45], [3.7, 3.49, 16.35], [4.71, 1.58, 14.27], [1.24, 4.8, 16.42], [2.52, 1.01, 16.24], [5.09, -0.22, 16.4], [6.34, 2.3, 16.37], [3.24, -0.87, 18.36], [0.7, 0.37, 18.34], [1.95, 2.89, 18.38], [5.74, 4.16, 18.36], [4.47, 1.65, 18.35], [5.16, -0.26, 20.36], [3.89, 3.53, 20.36], [6.42, 2.27, 20.36], [2.63, 1.0, 20.36], [1.37, 4.8, 20.36], [4.56, 1.64, 22.37], [3.31, -0.89, 22.37], [5.84, 4.17, 22.37], [0.78, 0.38, 22.37], [2.04, 2.91, 22.38], [5.25, -0.25, 24.38], [4.0, 3.54, 24.38], [2.71, 1.0, 24.38], [6.5, 2.28, 24.38], [1.46, 4.81, 24.38], [2.13, 2.91, 26.32], [0.84, 0.38, 26.4], [4.66, 1.63, 26.4], [5.92, 4.2, 26.4], [3.42, -0.87, 26.4], [1.0, 9.18, 2.13], [6.08, 11.67, 2.13], [2.25, 6.6, 2.14], [3.5, 10.42, 2.14], [4.79, 7.89, 2.22], [2.93, 8.52, 4.16], [5.46, 9.79, 4.16], [4.21, 12.3, 4.16], [0.42, 7.26, 4.16], [1.67, 11.05, 4.17], [4.88, 7.89, 6.16], [3.61, 10.42, 6.17], [1.08, 9.16, 6.17], [2.35, 6.63, 6.17], [6.14, 11.69, 6.17], [5.55, 9.79, 8.16], [4.29, 6.0, 8.18], [3.03, 8.52, 8.17], [0.5, 7.26, 8.17], [1.76, 11.06, 8.18], [4.96, 7.87, 10.18], [6.22, 11.71, 10.19], [2.44, 6.63, 10.2], [1.19, 9.15, 10.17], [3.72, 10.41, 10.18], [1.9, 11.08, 12.13], [3.12, 8.49, 12.15], [4.42, 5.93, 12.26], [5.58, 9.79, 12.24], [0.62, 7.29, 12.31], [1.66, 9.23, 14.31], [2.77, 5.71, 14.38], [0.38, 12.04, 14.17], [6.23, 11.65, 14.1], [4.73, 7.97, 14.28], [1.34, 11.08, 16.45], [2.56, 7.4, 16.37], [5.04, 5.96, 16.29], [3.88, 9.82, 16.3], [6.34, 8.53, 16.39], [3.22, 5.42, 18.35], [0.71, 6.71, 18.37], [2.0, 9.22, 18.4], [5.73, 10.46, 18.37], [4.5, 7.92, 18.36], [5.16, 6.05, 20.36], [3.9, 9.85, 20.37], [6.42, 8.58, 20.37], [2.63, 7.32, 20.37], [1.37, 11.11, 20.36], [4.57, 7.96, 22.37], [3.31, 5.43, 22.37], [5.84, 10.48, 22.37], [0.78, 6.7, 22.37], [2.05, 9.22, 22.38], [5.24, 6.07, 24.38], [4.0, 9.85, 24.38], [2.71, 7.32, 24.38], [6.5, 8.6, 24.38], [1.46, 11.13, 24.38], [2.13, 9.23, 26.32], [0.84, 6.69, 26.4], [4.67, 7.94, 26.4], [5.92, 10.52, 26.4], [3.42, 5.44, 26.4], [4.75, 4.17, 14.28]]}, "notes_on_the_results": {"doubts": ["For Cu in place of Al, with one Al vacancy, at the boundary: in its lowest form the two sides have sheared by 0.5 Å, which one defect couldn't do to a wide boundary, so its energy depends on the cell's coverage.", "For Cu in place of Al, with one Al vacancy, at the boundary: its highest hop along [310] moves 4 atoms at once, by 6.9 Å in all, in a cell only 8.9 Å wide, so its barrier may depend on that width.", "For Cu in place of Al, with one Al vacancy, at the boundary: its highest hop along [-130] moves 4 atoms at once, by 6.9 Å in all, in a cell only 8.9 Å wide, so its barrier may depend on that width.", "For Cu as an interstitial, or on a site beside an interstitial Al atom, at the boundary: its highest hop along [-130] moves 5 atoms at once, by 7.0 Å in all, in a cell only 8.9 Å wide, so its barrier may depend on that width."]}, "run_times": ["search for forms and paths on the learned potential PET-MAD, 32 runs (107 to 151 atoms): 2 to 1,422 s each on 8 vCPUs (AMD EPYC, Intel Xeon).", "search for forms and paths on the learned potential PET-MAD, 2 runs (149 to 151 atoms): 8,040 to 10,124 s each on 16 vCPUs (AMD EPYC).", "r²SCAN relaxations of forms, paths and saddles in the DFT code, 196 runs (107 to 151 atoms): 52 to 2,325 s each on 8 vCPUs (AMD EPYC, Intel Xeon).", "r²SCAN single point, with a search for lower electronic states, in the DFT code, 6 runs (149 to 150 atoms): 20 to 31 s each on one H100.", "PBEsol stresses of the perfect crystal, for its lattice, in the DFT code (1 atoms): 4 s on 16 vCPUs (AMD EPYC).", "PBEsol single point, with a search for lower electronic states, in the DFT code, 9 runs (150 to 151 atoms): 15 to 20 s each on one H100.", "RPBE stresses of the perfect crystal, for its lattice, in the DFT code (1 atoms): 4 s on 16 vCPUs (AMD EPYC).", "RPBE single point, with a search for lower electronic states, in the DFT code, 9 runs (150 to 151 atoms): 15 to 23 s each on one H100.", "r²SCAN single point, with a search for lower electronic states, in the DFT code, 22 runs (149 to 151 atoms): 168 to 663 s each on 16 vCPUs (AMD EPYC, Intel Xeon).", "PBEsol single point, with a search for lower electronic states, in the DFT code, 4 runs (149 atoms): 91 to 122 s each on 16 vCPUs (AMD EPYC, Intel Xeon).", "RPBE single point, with a search for lower electronic states, in the DFT code, 4 runs (149 atoms): 109 to 262 s each on 16 vCPUs (AMD EPYC, Intel Xeon).", "r²SCAN single point, with a search for lower electronic states, in the DFT code, 5 runs (107 to 108 atoms): 103 to 130 s each on 8 vCPUs (AMD EPYC).", "PBEsol single point, with a search for lower electronic states, in the DFT code, 5 runs (107 to 108 atoms): 45 to 67 s each on 8 vCPUs (AMD EPYC).", "RPBE single point, with a search for lower electronic states, in the DFT code, 5 runs (107 to 108 atoms): 45 to 63 s each on 8 vCPUs (AMD EPYC)."]}